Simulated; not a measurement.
{"property": "ideal tensile strength", "host": "Cu", "host_structure": "fcc", "load": "tension along [1 1 0]", "guest": "Ge on 1 of 16 Cu sites", "cell": "Cu15Ge", "series": ["The ideal strength of fcc Cu in tension along [1 1 0], with a guest on 1 of 16 Cu sites", "The ideal strength of fcc Cu in tension along [1 1 0], by its share of Ge on Cu sites"], "definition": "The crystal is stretched along [1 1 0], which is z, with its atoms and the other five stresses relaxed. The x axis is along [0 0 1]. The guests form an ordered, neutral superlattice, whether or not so much would dissolve. Its planes of guests can set the peak, so a random solution's strength may be quite different. The ideal strength is the first peak of the true stress against the engineering strain, along a path that keeps the cell's periodicity and the symmetry that the load leaves. It is an upper bound for a crystal with no defects, and real ones usually fail far below it.", "method": "r²SCAN, PBEsol and RPBE each relaxed the crystal and followed its own path, in VASP 6.6.1 (a patched build), in a cell of 16 atoms with 729 k-points and Methfessel–Paxton smearing of 0.5 eV. All values are from plane waves to 600 eV and the PAW datasets Cu_GW and Ge_d_GW. Stresses were corrected for the basis's Pulay stress. An optimiser of ours relaxed whatever the load's symmetry leaves free, until what was left should change the stress by about 1% or 0.02 GPa, though a point, even the peak, can be some 6% high where the crystal is about to give way. The highest point was then nudged, within that symmetry, and relaxed again more tightly. A fall of under 2% or 0.12 GPa isn't counted as a peak. The peak is the highest calculated point, so its strain can be off by half a step, and its stress can be about 2% low. The runs had no spin. With no load, the cell was also relaxed from a shake, which found nothing over 0.015 eV lower. The pure host's path, on its own usual k-mesh, was tested near its highest stress, and further back if it was unstable there. The test took the phonons by finite displacements (Phonopy), at the 32 wavevectors of a supercell of 32 atoms with 288 k-points, and long waves in every direction from the elastic constants under that stress. It misses instabilities at other wavevectors, and any that has healed by that strain. Wavevectors are in the conventional cell's reciprocal vectors. There is no spin–orbit coupling, zero-point motion or temperature.", "known_errors": "Values of this sort haven't been checked against measurements. In a sample of cases, a finer k-mesh with less smearing moved most peaks by under 1%, but several metals' by up to 7%. Where a curve pauses, the mesh can also decide whether that pause counts as the first peak, and so change the value severalfold. Single points in a second code, our DFT code, on the same structures gave most peak stresses within 2%, and all over 1 GPa within 6%. A metal's first slope is less certain than its peak. In tests of a metal with a guest, the finer mesh moved changes from the pure host of under 20% by up to 2 percentage points, so a smaller change means little.", "peak_stress_GPa": {"r2SCAN": 4.87, "PBEsol": 5.04, "RPBE": 4.09}, "strain_at_the_peak_percent": {"r2SCAN": 7.5, "PBEsol": 7.5, "RPBE": 7.5}, "how_the_path_ends": {"r2SCAN, PBEsol and RPBE": "The stress passes through a smooth peak."}, "earlier_instability": "Whether a distortion that the path forbids sets in earlier wasn't tested. In r²SCAN, in the pure host, no tested phonon or long wave is clearly unstable at a strain of 6.2%, where the stress is 98% of its highest.", "pure_host_peak_stress_on_the_same_k_points_GPa": {"r2SCAN": 5.43, "PBEsol": 5.67, "RPBE": 4.43}, "change_from_the_pure_host_percent": {"r2SCAN": -10.4, "PBEsol": -11.2}, "agreement_on_the_change": "The methods agree on the sign. They span 3.5 percentage points, or 36% of their mean size.", "unstrained_crystal": {"space_group": "Im-3m (229)", "conventional_cell_to_which_the_indices_refer_as_a_mean_over_the_supercell": {"r2SCAN": {"a_ang": 3.596}, "PBEsol": {"a_ang": 3.585}, "RPBE": {"a_ang": 3.694}}, "volume_that_the_guest_adds_good_to_about_1_r2SCAN_ang3": 3.5, "structure_r2SCAN": {"cell_ang": [[3.596, 0.0, 5.085], [3.596, -5.086, 0.0], [3.596, 5.086, 0.0]], "atoms_ang": ["Cu 1.811 1.280 1.280", "Cu 3.596 2.543 2.543", "Cu 5.382 3.806 3.805", "Cu 1.811 -1.280 1.280", "Cu 3.596 0.000 2.525", "Cu 5.407 1.280 3.805", "Cu 3.596 2.525 0.000", "Cu 3.596 -2.543 2.543", "Cu 5.407 -1.280 3.805", "Cu 3.596 0.000 0.000", "Cu 5.382 1.280 1.280", "Cu 5.382 -3.806 3.805", "Cu 3.596 -2.525 0.000", "Cu 5.382 -1.280 1.280", "Cu 7.193 0.000 2.560", "Ge 0.000 0.000 0.000"]}}, "path_r2SCAN": {"columns": ["strain_percent", "stress_GPa", "energy_meV_per_atom", "volume_change_percent", "strain_along_x_percent", "strain_along_y_percent", "the_Cu–Cu_bond_that_stretches_most_ang"], "rows": ["0.0 | 0.02 | 0.0 | 0.0 | 0.0 | 0.0 | 2.56", "1.0 | 1.35 | 0.5 | 0.3 | -0.8 | 0.1 | 2.587", "2.5 | 2.93 | 2.8 | 0.7 | -2.2 | 0.4 | 2.627", "5.0 | 4.47 | 9.6 | 1.1 | -4.5 | 0.9 | 2.694", "6.2 | 4.83 | 13.6 | 1.3 | -5.8 | 1.2 | 2.727", "7.5 | 4.87 | 17.8 | 1.4 | -7.2 | 1.7 | 2.759", "8.1 | 4.78 | 19.8 | 1.4 | -7.9 | 1.9 | 2.774", "8.8 | 4.57 | 21.8 | 1.4 | -8.8 | 2.2 | 2.79", "10.0 | 4.03 | 25.5 | 1.3 | -10.5 | 2.9 | 2.822"]}, "path_PBEsol_strain_percent_and_stress_GPa": "0.0 -0.04; 1.0 1.4; 2.5 3.0; 5.0 4.61; 6.2 4.96; 7.1 5.02; 7.5 5.04; 8.1 4.92; 8.8 4.75; 10.0 4.32", "path_RPBE_strain_percent_and_stress_GPa": "0.0 -0.03; 1.0 1.08; 2.5 2.34; 5.0 3.67; 6.2 3.93; 7.5 4.09; 8.1 4.04; 8.8 3.92; 10.0 3.52", "at_the_highest_stress_r2SCAN": {"space_group": "Fmmm (69)", "stresses_xx_yy_zz_yz_xz_xy_GPa_tension_positive": [0.03, 0.02, 4.87, 0.0, 0.0, 0.0], "bonds_in_the_cell_with_their_lengths_unstrained_and_here_ang": ["4 Cu–Cu: 2.56 to 2.76", "2 Cu–Cu: 2.53 to 2.72", "4 Cu–Cu: 2.54 to 2.73", "2 Cu–Ge: 2.56 to 2.75", "4 Cu–Cu: 2.53 to 2.71", "2 Cu–Cu: 2.53 to 2.58", "4 Cu–Cu: 2.54 to 2.59", "5 more sets", "16 Cu–Cu: 2.54 to 2.51", "8 Cu–Cu: 2.53 to 2.50", "16 Cu–Cu: 2.53 to 2.49"], "structure": {"cell_ang": [[3.337, 0.0, 5.467], [3.337, -5.17, 0.0], [3.337, 5.17, 0.0]], "atoms_ang": ["Cu 1.684 1.299 1.379", "Cu 3.337 2.585 2.733", "Cu 4.990 3.870 4.087", "Cu 1.684 -1.299 1.379", "Cu 3.337 0.000 2.717", "Cu 5.022 1.299 4.087", "Cu 3.337 2.579 0.000", "Cu 3.337 -2.585 2.733", "Cu 5.022 -1.299 4.087", "Cu 3.337 0.000 0.000", "Cu 4.990 1.299 1.379", "Cu 4.990 -3.870 4.087", "Cu 3.337 -2.579 0.000", "Cu 4.990 -1.299 1.379", "Cu 6.675 0.000 2.750", "Ge 0.000 0.000 0.000"]}}, "run_times": ["r²SCAN relaxation of the crystal, in VASP, 2 runs (1 atoms): 19 to 227 s each on 16 vCPUs (AMD EPYC).", "r²SCAN relaxations of the crystal with its guest, in VASP (16 atoms): 1,850 s on 32 vCPUs (Intel Xeon).", "r²SCAN relaxations along the path, in VASP, 4 runs (16 atoms): 1,250 to 2,673 s each on 32 vCPUs (AMD EPYC, Intel Xeon).", "r²SCAN relaxations along the path, in VASP, 3 runs (1 atoms): 494 to 1,448 s each on 16 vCPUs (AMD EPYC).", "r²SCAN phonons and stiffness of the unstrained crystal, in VASP (32 atoms): 7,975 s on 32 vCPUs (AMD EPYC).", "r²SCAN phonons and stiffness of the strained crystal, in VASP (32 atoms): 3,327 s on 32 vCPUs (AMD EPYC).", "PBEsol relaxation of the crystal, in VASP (16 atoms): 231 s on 32 vCPUs (AMD EPYC).", "PBEsol relaxations along the path, in VASP, 5 runs (16 atoms): 1,255 to 1,904 s each on 32 vCPUs (AMD EPYC).", "RPBE relaxation of the crystal, in VASP (16 atoms): 386 s on 32 vCPUs (AMD EPYC).", "RPBE relaxations along the path, in VASP, 5 runs (16 atoms): 1,091 to 3,178 s each on 32 vCPUs (AMD EPYC, Intel Xeon).", "PBEsol relaxation of the crystal, in VASP (1 atoms): 31 s on 16 vCPUs (AMD EPYC).", "PBEsol relaxations along the path, in VASP (1 atoms): 369 s on 16 vCPUs (AMD EPYC).", "RPBE relaxation of the crystal, in VASP (1 atoms): 19 s on 16 vCPUs (AMD EPYC).", "RPBE relaxations along the path, in VASP (1 atoms): 271 s on 16 vCPUs (AMD EPYC)."]}